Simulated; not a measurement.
{"formula": "BaS2O7", "space_group": "P-1", "property": "phonon spectrum", "method": {"name": "harmonic phonons by finite displacements in r²SCAN", "program": "Our DFT code for the forces and phonopy 4.13 for the interpolation, with our own scripts for the force constants and sums", "known_error": "In our tests of r²SCAN, 11 of 136 crystals with a measured structure had an imaginary mode, and in 7 crystals whose lowest mode was at 20i to 73i cm⁻¹, VASP's lay within 9 cm⁻¹ of it."}, "notes": ["The LO–TO splitting is from Born charges and ε∞ found by perturbation theory in our DFT code with r²SCAN.", "The optical frequencies at Γ are without the shift of the longitudinal modes.", "The zone's boundary is listed only where a wave doubles the cell.", "A negative frequency is an imaginary one.", "Wavevectors q are in the reciprocal axes of the conventional cell.", "The remaining notes are on the crystal's structure and ground state.", "The gap in r²SCAN is typically 20 to 30% too narrow, by our tests."], "caution": "Some of these results are doubtful; see the notes after them.", "values": {"has_imaginary_modes": null, "highest_frequency_cm-1": 1352, "optical_frequencies_at_gamma_cm-1": [29, 32, 49, 53, 55, 72, 76, 80, 88, 99, 101, 102, 123, 123, 134, 137, 140, 154, 161, 198, 213, 307, 309, 309, 313, 323, 323, 434, 435, 513, 516, 546, 546, 551, 556, 564, 566, 580, 582, 652, 655, 699, 702, 786, 791, 1041, 1044, 1109, 1114, 1186, 1197, 1256, 1260, 1287, 1297, 1301, 1342], "highest_longitudinal_frequency_at_gamma_cm-1": 1347, "frequencies_at_zone_boundary_cm-1": {"q = (1/2, 0, 1/2)": [-10, 27, 27, 36, 49, 68, 68, 76, 85, 89, 100, 106, 109, 111, 125, 130, 139, 142, 142, 146, 152, 158, 197, 199, 309, 310, 312, 312, 319, 322, 436, 437, 511, 511, 541, 550, 551, 555, 566, 566, 587, 589, 652, 653, 694, 695, 786, 787, 1042, 1042, 1109, 1110, 1213, 1215, 1259, 1262, 1292, 1292, 1329, 1350], "q = (1/2, 1/2, 0)": [-7, 29, 36, 37, 50, 59, 67, 77, 84, 91, 93, 103, 109, 117, 124, 132, 141, 144, 145, 146, 153, 155, 198, 199, 310, 310, 312, 313, 319, 321, 436, 437, 511, 512, 542, 550, 553, 556, 566, 568, 588, 590, 651, 652, 694, 695, 787, 791, 1042, 1044, 1109, 1109, 1213, 1214, 1261, 1262, 1293, 1293, 1328, 1350], "q = (0, 1/2, 1/2)": [-2, 11, 21, 41, 45, 49, 52, 56, 71, 75, 82, 87, 97, 101, 102, 118, 120, 137, 138, 142, 162, 164, 200, 211, 307, 308, 311, 317, 321, 321, 435, 436, 514, 516, 545, 546, 554, 558, 580, 581, 586, 592, 652, 655, 707, 711, 803, 806, 1045, 1051, 1110, 1113, 1187, 1198, 1256, 1289, 1299, 1299, 1300, 1336], "q = (0, 0, 1/2)": [23, 29, 33, 35, 45, 54, 60, 66, 69, 74, 77, 81, 88, 100, 101, 102, 129, 138, 150, 153, 157, 161, 211, 218, 308, 308, 310, 315, 321, 324, 435, 435, 516, 516, 544, 547, 550, 557, 565, 566, 581, 582, 654, 654, 703, 707, 785, 793, 1041, 1044, 1109, 1114, 1189, 1195, 1262, 1266, 1297, 1301, 1340, 1341], "q = (1/2, 0, 0)": [24, 34, 39, 53, 59, 65, 67, 70, 72, 84, 96, 104, 106, 118, 124, 130, 138, 142, 144, 145, 154, 156, 198, 199, 309, 310, 311, 314, 320, 321, 437, 437, 510, 512, 542, 550, 551, 553, 564, 568, 587, 589, 652, 653, 693, 696, 785, 789, 1041, 1043, 1109, 1110, 1211, 1216, 1260, 1267, 1280, 1300, 1328, 1349], "q = (1/2, 1/2, 1/2)": [29, 38, 39, 49, 56, 65, 66, 74, 75, 83, 95, 100, 106, 119, 125, 129, 140, 141, 144, 148, 150, 157, 198, 199, 310, 310, 312, 314, 319, 321, 437, 437, 511, 512, 542, 550, 551, 557, 566, 569, 589, 589, 651, 652, 694, 696, 789, 789, 1043, 1044, 1109, 1109, 1211, 1216, 1264, 1267, 1281, 1297, 1328, 1349], "q = (0, 1/2, 0)": [30, 34, 36, 45, 51, 54, 60, 64, 65, 76, 77, 83, 92, 98, 99, 101, 124, 135, 142, 146, 158, 166, 199, 212, 307, 308, 312, 316, 322, 323, 435, 436, 514, 516, 544, 546, 553, 560, 572, 581, 581, 602, 652, 655, 698, 722, 796, 822, 1043, 1054, 1110, 1113, 1190, 1196, 1258, 1273, 1299, 1300, 1313, 1325]}, "dispersion_cm-1": {"(ζ, 0, 0)": {"ζ = 0": [0, 0, 0, 29, 36, 50, 53, 55, 72, 80, 81, 89, 100, 102, 115, 123, 125, 134, 137, 154, 156, 168, 200, 213, 307, 309, 310, 313, 323, 323, 434, 435, 514, 516, 546, 546, 551, 557, 566, 567, 582, 586, 652, 655, 702, 704, 786, 791, 1041, 1044, 1110, 1114, 1197, 1210, 1257, 1260, 1287, 1301, 1335, 1342], "ζ = 5/24*": [-31, 27, 32, 39, 41, 56, 62, 72, 81, 86, 94, 96, 100, 107, 115, 121, 126, 131, 138, 152, 155, 164, 200, 206, 308, 310, 310, 314, 320, 323, 436, 436, 512, 514, 543, 548, 551, 556, 565, 568, 584, 588, 652, 654, 698, 702, 786, 791, 1041, 1044, 1109, 1113, 1201, 1213, 1259, 1262, 1283, 1312, 1324, 1344], "ζ = 1/4": [22, 23, 32, 37, 47, 57, 64, 75, 81, 89, 98, 99, 104, 109, 115, 123, 126, 130, 137, 151, 152, 162, 199, 206, 308, 310, 311, 313, 321, 322, 436, 436, 512, 514, 543, 548, 550, 556, 565, 567, 585, 587, 652, 654, 697, 700, 786, 790, 1042, 1043, 1109, 1113, 1203, 1214, 1259, 1263, 1281, 1316, 1318, 1347], "ζ = 1/2": [24, 34, 39, 53, 59, 65, 67, 70, 72, 84, 96, 104, 106, 118, 124, 130, 138, 142, 144, 145, 154, 156, 198, 199, 309, 310, 311, 314, 320, 321, 437, 437, 510, 512, 542, 550, 551, 553, 564, 568, 587, 589, 652, 653, 693, 696, 785, 789, 1041, 1043, 1109, 1110, 1211, 1216, 1260, 1267, 1280, 1300, 1328, 1349]}, "(0, ζ, 0)": {"ζ = 0": [0, 0, 0, 29, 36, 49, 53, 55, 72, 78, 80, 94, 100, 102, 104, 123, 123, 135, 137, 140, 154, 175, 199, 213, 308, 309, 313, 314, 323, 323, 435, 435, 513, 516, 546, 546, 551, 559, 566, 580, 582, 601, 652, 655, 702, 723, 791, 822, 1044, 1053, 1110, 1114, 1189, 1197, 1260, 1266, 1296, 1301, 1301, 1342], "ζ = 1/4*": [15, 23, 34, 39, 41, 44, 54, 59, 72, 78, 79, 92, 99, 100, 101, 107, 124, 134, 139, 143, 157, 171, 199, 213, 307, 308, 312, 316, 322, 323, 435, 436, 513, 516, 545, 546, 552, 559, 569, 580, 581, 602, 652, 656, 700, 723, 794, 822, 1044, 1053, 1110, 1114, 1189, 1196, 1259, 1270, 1297, 1301, 1305, 1336], "ζ = 1/2": [30, 34, 36, 45, 51, 54, 60, 64, 65, 76, 77, 83, 92, 98, 99, 101, 124, 135, 142, 146, 158, 166, 199, 212, 307, 308, 312, 316, 322, 323, 435, 436, 514, 516, 544, 546, 553, 560, 572, 581, 581, 602, 652, 655, 698, 722, 796, 822, 1043, 1054, 1110, 1113, 1190, 1196, 1258, 1273, 1299, 1300, 1313, 1325]}, "(0, 0, ζ)": {"ζ = 0": [0, 0, 0, 29, 36, 49, 53, 55, 72, 79, 80, 91, 99, 101, 102, 123, 125, 137, 137, 154, 154, 163, 213, 216, 308, 309, 310, 313, 323, 324, 434, 435, 516, 516, 546, 546, 551, 556, 566, 566, 581, 582, 653, 655, 702, 708, 787, 791, 1041, 1044, 1109, 1114, 1186, 1197, 1260, 1266, 1297, 1301, 1339, 1342], "ζ = 1/4*": [13, 17, 30, 37, 41, 44, 55, 55, 72, 78, 79, 88, 98, 99, 101, 108, 129, 137, 145, 154, 156, 162, 212, 218, 308, 308, 310, 314, 322, 324, 434, 435, 516, 516, 545, 546, 551, 557, 565, 566, 581, 582, 653, 655, 702, 707, 786, 792, 1041, 1044, 1109, 1114, 1187, 1196, 1261, 1266, 1297, 1301, 1339, 1342], "ζ = 1/2": [23, 29, 33, 35, 45, 54, 60, 66, 69, 74, 77, 81, 88, 100, 101, 102, 129, 138, 150, 153, 157, 161, 211, 218, 308, 308, 310, 315, 321, 324, 435, 435, 516, 516, 544, 547, 550, 557, 565, 566, 581, 582, 654, 654, 703, 707, 785, 793, 1041, 1044, 1109, 1114, 1189, 1195, 1262, 1266, 1297, 1301, 1340, 1341]}}, "density_of_states": {"bin_width_cm-1": 100, "percent_of_modes": [19, 18, 2, 10, 3, 17, 5, 4, 0, 0, 3, 4, 8, 5], "percent_imaginary": 0.7}, "mean_frequency_cm-1": null, "zero_point_energy_meV_per_atom": null, "vibrational_entropy_J_per_K_mol_atoms": null, "isochoric_heat_capacity_J_per_K_mol_atoms": null}, "structure": {"cell": {"a": 5.202, "b": 8.038, "c": 10.257, "alpha": 99.65, "beta": 103.44, "gamma": 108.95}, "sites": [["Ba", "1a", 0, 0, 0], ["Ba", "1h", 0.5, 0.5, 0.5], ["S", "2i", -0.007, 0.6942, 0.2783], ["S", "2i", 0.1703, 0.6917, 0.7803], ["O", "2i", 0.0018, 0.8039, 0.18], ["O", "2i", 0.195, 0.2939, 0.6408], ["O", "2i", -0.1075, 0.7036, 0.7744], ["O", "2i", 0.1736, 0.5161, 0.8345], ["O", "2i", 0.2658, 0.6976, 0.3536], ["O", "2i", 0.2116, 0.6646, 0.6448], ["O", "2i", 0.3993, 0.8399, 0.8903]], "relaxed_in": "r²SCAN", "starting_structure": "a guess, made by putting other elements into another crystal's structure, and relaxing or resizing it with learned potentials"}, "ground_state": {"method": "r²SCAN", "program": "our DFT code", "energy_above_hull_meV_per_atom": 14, "magnetic_order": "none"}, "notes_on_the_results": {"notes": ["The force constants are from frozen waves at 8 distinct wavevectors, on a superlattice that is at least 10 Å across. One more wave was calculated, where the interpolation was imaginary. 3 further waves were calculated apart, and the interpolation doesn't use them.", "It isn't settled whether any mode is imaginary. The lowest calculated mode is 10i cm⁻¹ at q = (1/2, 0, 1/2). That mode's stiffness is within the calculation's noise of zero. It has 55% of its kinetic energy on Ba and 36% on O. O moves furthest.", "The sums over the modes don't count as values, since they need every mode to be real, which is in doubt. With every imaginary mode, which is 0.7% of all, taken as a real one of the same size, the sums over the zone give a mean frequency of 492 cm⁻¹, a zero-point energy of 91.5 meV per atom, and at 298 K an entropy of 22.7 and a heat capacity of 16.3 J/(K·mol of atoms). The lowest gap in the spectrum runs from 179 to 197 cm⁻¹.", "The dispersion's lines are in the reciprocal axes of the conventional cell, and run from Γ up to the wave that doubles the primitive cell. A point with * is interpolated, which is least sure for the lowest branches, and can make a real mode imaginary. At ζ = 0 the longitudinal modes have their shift for that direction. A mode with * that lies below the lowest calculated one may be the interpolation's own error. Here the interpolation may well make the lowest modes too soft.", "The remaining notes are on the crystal's structure and ground state.", "The crystal's relaxation moved far from the starting structure."]}, "run_times": {"this_property": ["Our DFT code, r²SCAN single point, 408 runs: from 7 s (20 atoms, 48 k-points) to 1.7 min (160 atoms, 6 k-points) on 16 vCPUs (AMD EPYC), summing to 3.0 h.", "Our DFT code, r²SCAN single point, 2 runs (20 atoms, 32 k-points): 28 to 30 s each on 4 vCPUs (AMD EPYC).", "Our DFT code, r²SCAN DFPT permittivity and Born charges with their ground state (20 atoms, 30 k-points, further k-points of its own for the field's response): 22 s on 16 vCPUs (AMD EPYC).", "phonopy, phonon spectrum and thermal properties from given force constants (20 atoms): 9 s on 4 vCPUs (AMD EPYC).", "phonopy, phonon density of states from given force constants (20 atoms): 4 s on 4 vCPUs (AMD EPYC).", "phonopy, phonon dispersion from given force constants (20 atoms): 2 s on 4 vCPUs (AMD EPYC).", "Together these used 49 vCPU-hours."]}}